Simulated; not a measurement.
{"property": "energy of a planar fault", "host": "AlN", "host_structure": "zinc-blende", "fault": "antiphase boundary on (1 1 2)", "series": ["The antiphase boundary on (1 1 2) in zinc-blende crystals", "Planar faults in zinc-blende AlN"], "definition": "The energy is the excess over the perfect crystal, for each unit of the fault's area. The two elements change places across the boundary, so that as built like atoms bond, as many of each. The cell's two boundaries aren't equivalent, and the energy is their mean. As it relaxed, its two sides moved 1.0 Å sideways from the ideal structure's.", "method": "r²SCAN, with plane waves and PAW, in a periodic cell of 132 atoms with no vacuum, and two boundaries in its 59 Å. The learned potential PET-MAD relaxed 4 shaken starts, and 4 in cells doubled in the plane. r²SCAN relaxed the ideal structure, the potential's lowest and a shake of the best, with the atoms and the cell's third vector free. No atom was added or removed. The plane waves faded out smoothly about a cutoff of 510 eV, with Gaussian smearing of 0.01 eV, and energies are taken to zero width. It was relaxed on 9×4×1 k-points, and its energy is on 15×6×1. The DFT code's search for lower electronic states ran on each final structure, and included magnetic ones. HSE06, PBEsol and LDA repeated it as single points on r²SCAN's structures, at 480, 480 and 480 eV. The structures were scaled by 1.002 for PBEsol and 0.994 for LDA, which brings the pure host to that functional's own volume. HSE06 took the coarser mesh, and its energies add r²SCAN's change from that to the finer one. There is no spin–orbit coupling, and no vibration or temperature. Neighbours are listed out to 2.31 Å, or to 1.22 times the nearest one's distance if that is more.", "known_errors": "Boundaries of this sort haven't been checked against measurements. Cells half as long again moved 14 faults' energies by 1.2 mJ/m² (0.5%) on average, and at most by 9 (2.5%). A search with about three times the starts changed none of 19 boundaries drawn at random.", "doubts": ["Some of these results are doubtful; see the notes after them."], "fault_energy_mJ_per_m2": {"r2SCAN": 6711, "HSE06": 6505, "PBEsol": 5962, "LDA": 6227}, "agreement": "The methods agree on the sign. They span 749, or 12% of their mean size.", "at_the_fault_r2SCAN": {"energy_for_each_cell_of_the_plane_meV": 9797.0, "area_of_that_cell_ang2": 23.39, "on_the_coarser_mesh_mJ_per_m2": 6711, "expansion_along_the_normal_ang": 0.212, "nearest_inequivalent_atoms": [{"element": "Al", "height_ang": -2.36, "neighbours_ang": "1 N at 1.868, 1 N at 1.901, 1 N at 1.912, 1 N at 2.062"}, {"element": "Al", "height_ang": -2.11, "neighbours_ang": "1 N at 1.857, 1 N at 1.907, 2 N at 1.929"}, {"element": "N", "height_ang": -1.68, "neighbours_ang": "1 Al at 1.841, 1 Al at 1.878, 2 Al at 1.898"}, {"element": "Al", "height_ang": -1.64, "neighbours_ang": "1 N at 1.893, 2 N at 1.901"}, {"element": "Al", "height_ang": -1.24, "neighbours_ang": "3 N at 1.876, 1 N at 1.886"}, {"element": "N", "height_ang": -1.23, "neighbours_ang": "1 N at 1.557, 1 Al at 1.886, 2 Al at 1.929"}, {"element": "Al", "height_ang": -0.67, "neighbours_ang": "1 N at 1.878, 1 N at 1.897, 1 N at 1.952"}, {"element": "Al", "height_ang": -0.65, "neighbours_ang": "1 N at 1.869, 1 N at 1.919"}, {"element": "N", "height_ang": -0.52, "neighbours_ang": "1 N at 1.294, 1 Al at 1.952, 1 Al at 2.062"}, {"element": "N", "height_ang": -0.33, "neighbours_ang": "1 N at 1.557, 2 Al at 1.875, 1 Al at 1.919"}]}, "starts_on_the_coarser_mesh_r2SCAN": [{"start": "the ideal structure", "atoms": 132, "energy_mJ_per_m2": 5876, "sideways_move_from_the_ideal_ang": 2.54, "ended": "as another structure"}, {"start": "the potential's lowest", "atoms": 132, "energy_mJ_per_m2": 6711, "sideways_move_from_the_ideal_ang": 0.97, "ended": "as the one given"}, {"start": "a shake of the best", "atoms": 132, "energy_mJ_per_m2": 6711, "sideways_move_from_the_ideal_ang": 0.97}], "perfect_crystal_r2SCAN": {"space_group": "F-43m (216)", "unstrained_cell_to_which_the_indices_refer": {"a_ang": 4.37, "b_ang": 4.37, "c_ang": 4.37, "alpha": 90.0, "beta": 90.0, "gamma": 90.0}, "bulk_modulus_at_fixed_shape_and_sites_GPa": 210, "unstrained_gap_eV": 3.94, "atoms": [{"element": "Al", "neighbours_ang": "4 N at 1.892", "bader_charge_e": 2.49}, {"element": "N", "neighbours_ang": "4 Al at 1.892", "bader_charge_e": -2.49}]}, "structure_r2SCAN": {"space_group": "P-1 (2)", "cell_ang": [[3.09, 0.0, 0.0], [0.0, 7.569, 0.0], [0.345, 0.247, 59.3]], "atoms_ang": ["Al 1.282 4.538 0.087", "N 1.282 2.645 0.082", "Al -0.263 2.016 0.988", "N -0.262 0.124 0.966", "Al 1.283 -0.505 1.871", "N 1.282 5.172 1.857", "Al -0.263 4.542 2.762", "N -0.263 2.650 2.762", "Al 1.282 2.021 3.671", "N 1.283 0.129 3.642", "Al -0.262 -0.500 4.544", "N -0.263 5.176 4.530", "Al 1.282 4.546 5.434", "N 1.280 2.654 5.449", "Al -0.266 2.026 6.363", "N -0.260 0.135 6.313", "Al 1.286 -0.494 7.210", "N 1.284 5.181 7.199", "Al -0.261 4.552 8.103", "N -0.273 2.660 8.151", "Al 1.270 2.031 9.072", "N 1.292 0.146 8.972", "Al -0.250 -0.489 9.859", "N -0.254 5.188 9.857", "Al 1.291 4.572 10.769", "N 1.243 2.682 10.890", "Al -0.308 2.030 11.797", "N -0.230 0.175 11.594", "Al 1.321 -0.418 12.524", "N 1.331 5.251 12.480", "Al -0.202 4.861 13.491", "N -0.518 2.940 13.636", "N 1.883 2.619 14.683", "Al 1.567 0.698 14.828", "N 0.034 0.308 15.839", "Al 0.045 5.978 15.795", "N 1.596 5.385 16.725", "Al 1.674 3.529 16.522", "N 0.122 2.878 17.429", "Al 0.074 0.987 17.550", "N 1.619 0.372 18.462", "Al 1.616 6.048 18.460", "N 0.073 5.414 19.347", "Al 0.095 3.528 19.247", "N 1.638 2.900 20.168", "Al 1.627 1.007 20.216", "N 0.081 0.378 21.120", "Al 0.079 6.053 21.108", "N 1.625 5.424 22.006", "Al 1.631 3.534 21.956", "N 0.085 2.905 22.870", "Al 0.083 1.013 22.885", "N 1.628 0.383 23.789", "Al 1.627 6.059 23.774", "N 0.082 5.430 24.677", "Al 0.083 3.538 24.648", "N 1.628 2.909 25.557", "Al 1.628 1.017 25.557", "N 0.083 0.387 26.462", "Al 0.082 6.064 26.448", "N 1.628 5.435 27.353", "Al 1.628 3.543 27.331", "N 0.083 2.914 28.237", "Al 0.083 1.022 28.232", "N 1.628 0.392 29.138", "Al 1.628 6.069 29.125", "N 0.083 5.440 30.031", "Al 0.083 3.547 30.009", "N 1.628 2.918 30.913", "Al 1.628 1.026 30.909", "N 0.083 0.396 31.816", "Al 0.083 6.074 31.804", "N 1.628 5.445 32.712", "Al 1.628 3.552 32.683", "N 0.083 2.922 33.583", "Al 0.083 1.030 33.589", "N 1.628 0.401 34.499", "Al 1.628 6.079 34.486", "N 0.083 5.450 35.396", "Al 0.083 3.556 35.350", "N 1.628 2.926 36.240", "Al 1.628 1.036 36.273", "N 0.083 0.405 37.193", "Al 0.083 6.085 37.173", "N 1.628 5.458 38.087", "Al 1.628 3.561 38.001", "N 0.083 2.931 38.869", "Al 0.083 1.046 38.970", "N 1.628 0.411 39.915", "Al 1.628 6.098 39.865", "N 0.083 5.462 40.782", "Al 0.083 3.567 40.621", "N 1.628 2.925 41.413", "Al 1.628 1.090 41.697", "N 0.083 0.351 42.585", "Al 0.083 6.035 42.571", "N 1.628 5.482 43.478", "Al 1.628 3.590 43.159", "Al 0.083 2.216 44.460", "N 0.083 0.324 44.141", "Al 1.628 -0.229 45.048", "N 1.628 5.455 45.035", "Al 0.083 4.716 45.923", "N 0.083 2.881 46.206", "Al 1.628 2.239 46.998", "N 1.628 0.344 46.838", "Al 0.083 -0.292 47.755", "N 0.083 5.395 47.705", "Al 1.628 4.760 48.650", "N 1.628 2.875 48.750", "Al 0.083 2.245 49.618", "N 0.083 0.348 49.532", "Al 1.628 -0.279 50.447", "N 1.628 5.401 50.427", "Al 0.083 4.770 51.346", "N 0.083 2.879 51.379", "Al 1.628 2.250 52.270", "N 1.628 0.355 52.223", "Al 0.083 -0.273 53.133", "N 0.083 5.405 53.120", "Al 1.628 4.776 54.031", "N 1.628 2.884 54.037", "Al 0.083 2.254 54.936", "N 0.083 0.361 54.908", "Al 1.628 -0.268 55.815", "N 1.628 5.410 55.803", "Al 0.083 4.780 56.710", "N 0.083 2.888 56.706", "Al 1.628 2.259 57.610", "N 1.628 0.366 57.588", "Al 0.083 -0.263 58.494", "N 0.083 5.414 58.481"]}, "notes_on_the_results": {"doubts": ["The two unlike boundaries charge each other, so that in r²SCAN an electron's potential energy changes by about 2.2 eV from one to the other. So the energy depends on their spacing, and no band edges are given, as the cell's aren't a lone boundary's.", "This boundary is only metastable. Another start ended as another structure, of lower energy."]}, "run_times": ["r²SCAN relaxation of the perfect crystal, in the DFT code (2 atoms): 7 s on 8 vCPUs (AMD EPYC).", "a search of a boundary's structures on the learned potential PET-MAD (132 atoms): 147 s on 16 vCPUs (AMD EPYC).", "r²SCAN relaxation of a fault, with single points of it and of the perfect crystal, in the DFT code, in which at least one calculation stopped for want of memory (132 atoms): 10,552 s on 16 vCPUs (Intel Xeon).", "HSE06 single points on r²SCAN's structures, in the DFT code (132 atoms): 2,057 s on 32 vCPUs (AMD EPYC).", "PBEsol search for the perfect crystal's volume, in the DFT code (2 atoms): 5 s on 8 vCPUs (Intel Xeon).", "PBEsol single points on r²SCAN's structures, in the DFT code, 2 runs (132 atoms): 113 to 662 s each on 16 vCPUs (AMD EPYC, Intel Xeon).", "LDA search for the perfect crystal's volume, in the DFT code (2 atoms): 5 s on 8 vCPUs (Intel Xeon).", "LDA single points on r²SCAN's structures, in the DFT code, 2 runs (132 atoms): 242 to 560 s each on 16 vCPUs (Intel Xeon).", "TASK single points on r²SCAN's structures, in the DFT code, 2 runs (132 atoms): 535 to 1,048 s each on 16 vCPUs (Intel Xeon)."]}